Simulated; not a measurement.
{"formula": "Y4CoB14", "space_group": "P4/mnc", "property": "orbital make-up of the electronic states", "method": {"name": "r²SCAN, with Löwdin's projections of the states", "program": "our DFT code", "known_error": "In our tests on 61 crystals, our DFT code and VASP agreed within 0.05 eV on a centre and 1 point on a share nine times in ten, but another choice of orbitals often changes a share by 10 to 60% of itself, and typically moves a centre by 0.1 eV, or by 0.3 for an early metal's d and 0.7 for a metal's p."}, "notes": ["Our DFT code projects the states on free atoms' orbitals, made orthogonal by Löwdin's method, and our own script averages over energy, so counts and shares are approximate.", "A shell's centre is the mean energy of the middle 80% of its filled states, over all its element's atoms, and its marks are the means around their 10% and 90% points. Its count includes its share of the bonds, so a formally empty shell has one too.", "Energies are from the Fermi level, and states are counted down to −12 eV, or −17 for Y 4d and B 2p. A shell may have gaps between its marks, so its centre is a mean and needn't be a level. Weight in a distant band can pull a mark far out, and the centre too.", "Densities of states are of both spins, and are converged to about 5%, except beside narrow peaks and in dips. Those at the Fermi level are averaged over about 0.1 eV, so beside a steep edge they take in its tail.", "The rest of the states lies in shells that aren't named, such as most elements' outer s, or in no orbital, as between the atoms. Most metals' empty p shells aren't projected on, so their neighbours' counts and shares take in part of that weight.", "The d shell of Y is wide enough to take in part of the neighbours' states, so its weight in the filled states and at the Fermi level can be too high."], "values": {"filled_shells": {"Y 4d": {"electrons_per_atom": 1.9, "centre_eV": -3.81, "lower_mark_eV": -9.4, "upper_mark_eV": -0.6}, "Co 3d": {"electrons_per_atom": 7.8, "centre_eV": -2.31, "lower_mark_eV": -4.5, "upper_mark_eV": -0.7}, "B 2p": {"electrons_per_atom": 2.5, "centre_eV": -4.67, "lower_mark_eV": -10.0, "upper_mark_eV": -1.5}}, "states_at_the_fermi_level_per_eV_per_atom": 0.26, "mean_states_per_eV_per_atom_in_ranges_from_the_fermi_level": {"−1.5 to 0 eV": 0.26, "−0.3 to 0 eV": 0.19, "0 to 0.3 eV": 0.18, "0 to 1.5 eV": 0.17}, "shares_at_the_fermi_level_percent": {"B 2p": 37, "Y 4d": 34, "Co 3d": 25, "the rest": 4}, "states_at_the_fermi_level_per_eV_per_atom_of_its_element": {"Y 4d": 0.42, "Co 3d": 1.19, "B 2p": 0.13}}, "structure": {"cell": {"a": 7.218, "c": 7.497}, "sites": [["Y", "8h", 0.1929, 0.3295, 0], ["Co", "2a", 0, 0, 0], ["B", "4e", 0, 0, 0.3882], ["B", "8g", 0.0885, 0.5885, 0.25], ["B", "16i", 0.0386, 0.8265, 0.2301]], "relaxed_in": "r²SCAN", "starting_structure": "a guess, made by putting other elements into another crystal's structure, and relaxing or resizing it with learned potentials"}, "ground_state": {"method": "r²SCAN", "program": "our DFT code", "energy_above_hull_meV_per_atom": 0, "magnetic_order": "none"}, "notes_on_the_results": {"notes": ["Within 1.5 eV of the Fermi level the density of states, per eV and atom and averaged over about 0.1 eV, is highest (0.43) at −1.20 eV. Within 1.5 eV of the Fermi level it is lowest (0.098) at +0.95 eV."]}, "run_times": {"this_property": ["Our DFT code, r²SCAN single point with density of states (38 atoms, 5×5×5 k-mesh, 9×9×9 k-mesh for the density of states): 44 s on 16 vCPUs (AMD EPYC)."]}}